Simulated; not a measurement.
{"material": "P6₂22 NbSi₂(0001) on I4mm BaSrTi₂O₆(110) [perovskite (100)]", "family": "metals on semiconductors and insulators", "design": {"substrate": "BaSrTi2O6", "film": "NbSi2", "fit": 1}, "method": "One abrupt interface between two stoichiometric slabs in vacuum, at 0 K, with the film strained to the substrate. Indices are on the axes of each space group's standard setting. Each crystal was relaxed beforehand in r²SCAN+rVV10 in VASP. The learned potential PET-MAD ranked its faces and endings, and with D3 chose the arrangement, and but for magnetic metals and some other magnets set the film's thinning and inner displacements and each slab's far face, which DFT holds as they are. r²SCAN+rVV10 in our DFT code (PAW, 480 eV, dipole correction) relaxed up to 6 Å on each side of the interface, and the same atoms of each slab alone, for up to three pairs of endings. The values are those of the pair with the highest work of separation less the cost of its two cuts, which is the potential's less what the bare slabs gain in DFT. Band edges are those of the unstrained bulk crystals in HSE06, plus any spin–orbit shift from r²SCAN in VASP, lined up by the atoms' potentials in each slab's middle, and followed to the interface along any field there.", "check_against_measurements": {"summary": "The barriers were compared with published measurements on 249 pairs, whatever face was measured and with a pair's two barriers related by its measured gap, and were 0.45 eV off for electrons and 0.53 for holes (root mean square), with the largest misses on wide gaps. Their differences between two substrates under one metal beat predicting none, though for electrons only narrowly without the gaps of over 5 eV, but those between two metals on one substrate didn't: they were 0.44 eV off against 0.38, though 70% of those measured at 0.2 eV or more had the right sign. The works were compared with those of 62 pairs, mostly from liquid drops on ceramics or glass and then raised by 28% (the median by which the solid metals' calculated surface energies exceed their liquids' measured surface tensions), and were 0.76 J/m² too high on average, most of all on nitrides, SiC and diamond, and their differences were worse than predicting none (1.04 against 0.54 J/m²). The dipole is unchecked. Where two metals' barriers were calculated to differ by 0.65 eV or more, the measured difference was typically a third of that, so a ranking of metals is the calculation's, and may not hold in real contacts. The 25 electron barriers that were calculated at 0.6 eV or less, with 1.5 eV or more for holes, were 0.5 eV too low on average. About a fifth of the library was added after this comparison: most of its magnets, ordered alloys and semimetals, every crystal of over 24 atoms, and those with Pr, Nd or a noble gas. Eleven electron barriers with those metals, seven of them Cr's, were then 0.77 eV off, or 0.43 without Cr on BN, which was 2.2 eV too low. Three more were stopped unfinished.", "properties": {"electron barrier": {"bar": "missed, with an error in a change of substrate of 0.63 eV, against a bar of 0.40 and 1.31 for predicting no change", "least_change_taken_as_resolved": "0.65 eV"}, "hole barrier": {"bar": "missed, with an error in a change of substrate of 0.80 eV, against a bar of 0.40 and 1.71 for predicting no change", "least_change_taken_as_resolved": "0.8 eV"}}, "failed": {"a barrier's change between two metals on one substrate": "an error of 0.44 eV, against a bar of 0.40 and 0.38 for predicting no change", "work of separation": "an error in a change of 1.04 J/m², against a bar of 0.45 and 0.54 for predicting no change"}}, "known_limit": "Against measurements of liquid metals on crystals with a gap, this method's works of separation did worse than predicting no change. They are those of ideal, clean faces, and can be many times the measured ones, above all on diamond, SiC and nitrides. Our DFT code often warns that a k-mesh, which is shifted off Γ, lacks the crystal's symmetry. For 107 bulk crystals with that warning, the HSE06 gaps were within 0.1 eV of VASP's. Its effect on the slabs is untested.", "warnings": ["BaSrTi₂O₆ is a small ordered cell, which stands for a crystal whose mixed atoms are usually disordered. Its gap and band edges may differ from a random one's by a few tenths of an eV.", "Nothing tests how far the two crystals would react in time, or whether this interface could be grown. Other faces, endings or oxygen contents can give very different values."], "substrate": {"formula": "BaSrTi2O6", "space_group": "I4mm", "lattice_lengths_A": [5.577, 5.577, 7.928], "face": "(110)", "cells_in_the_ending": 1, "outer_planes_before_relaxing": "Ti₂O₄, BaSrO₂ at 2.0 Å", "on_the_relaxed_bare_face": "each element's outermost atom lies at a depth of 0.0 Å for O, 0.1 Å for Ti, 1.8 Å for Sr and 1.9 Å for Ba", "hse06_gap_eV": 3.31, "r2scan_rvv10_gap_without_spin_orbit_coupling_eV": 2.23, "spin_orbit_coupling_included": true, "bare_ionisation_energy_eV": 7.31, "bare_electron_affinity_eV": 4.01}, "film": {"formula": "NbSi2", "space_group": "P6_222", "lattice_lengths_A": [4.785, 4.785, 6.576], "face": "(0001)", "cells_in_the_ending": 1, "outer_planes_before_relaxing": "NbSi₂, NbSi₂ at 2.2 Å", "on_the_relaxed_bare_face": "each element's outermost atom lies at a depth of 0.0 Å for Si and 0.1 Å for Nb", "note": "The lattice lengths are the unstrained crystal's, and the bare levels the strained film's.", "bare_work_function_eV": 3.85}, "fit": "5 cells of NbSi₂(0001) on 3 of BaSrTi₂O₆(110), with [1-100] along [001], in 93.8 Å² and 240 atoms; the film is strained by −1.1% and −4.3% in the plane and +1.2% along its normal", "values": {"electron_barrier_eV": 0.47, "hole_barrier_eV": 2.84, "work_of_separation_J_per_m2": 1.66, "shortest_distance_across_A": 1.76, "interface_dipole_eV": -0.63}, "standard_errors": {}, "definitions": {"electron_barrier_eV": "The substrate's conduction edge less the Fermi level.", "hole_barrier_eV": "The Fermi level less the substrate's valence edge.", "work_of_separation_J_per_m2": "The energy to part the interface into two relaxed slabs, with the film still strained.", "shortest_distance_across_A": "The shortest distance between an atom of the substrate and one of the film.", "interface_dipole_eV": "How far joining raises the film's levels against the substrate's, from where a common vacuum level puts them."}, "search": ["the learned potential PET-MAD, with D3's dispersion, relaxed 32 placings of 2 pairs of endings, and has a work of separation of 2.03 J/m² for this one", "BaSrTi₂O₆ ends, before relaxing and in one cell of its face, in Ti₂O₄, BaSrO₂ at 2.0 Å", "NbSi₂ ends, before relaxing and in one cell of its face, in NbSi₂, NbSi₂ at 2.2 Å", "BaSrTi₂O₆'s indices are on its ordered cell's axes, and its (110) is the (100) face of its parent perovskite", "NbSi₂ is chiral, and the search may have laid it in either hand"], "other_endings": ["in the same DFT with BaSrTi₂O₆ ending in BaSrO₂, Ti₂O₄ at 2.0 Å, which ranks 0.44 J/m² behind: electron barrier 0.12 eV, hole barrier 3.19 eV, dipole +2.86 eV and work of separation 1.22 J/m², with a bare ionisation energy of 4.18 eV for BaSrTi₂O₆ and Nb–O nearest across (its joined cell's furthest atom, of O, moved 0.94 Å; less sure, for charge in r²SCAN's own bands and the start of a reaction or of mixing)"], "bonding": "shortest distance across 1.76 Å (Si–O, the film's atom first); contacts within 1.17 times their covalent radii and 0.7 Å of both atoms' shortest: Si–O 2.1 per nm² at 1.76 Å, Nb–O 6.4 per nm² at 2.18–2.43 Å, Si–Ti 8.5 per nm² at 2.69–2.72 Å", "structure": {"cell_A": [[-5.62, 5.591, 0.0], [-5.534, -11.183, 0.0], [0.0, 0.0, 44.8]], "symbols": "Ba Sr O O O Ti Ti O O O Ba Sr O O O Ti Ti O O O Ba Sr O O O Ti Ti O O O Ba Sr O O O Ti Ti O O O Ba Sr O O O Ti Ti O O O Ba Sr O O O Ti Ti O O O Ba Sr O O O Ti Ti O O O Ba Sr O O O Ti Ti O O O Ba Sr O O O Ti Ti O O O Ba Sr O O O Ti Ti O O O Ba Sr O O O Ti Ti O O O Ba Sr O O O Ti Ti O O O Ba Sr O O O Ti Ti O O O Ba Sr O O O Ti Ti O O O Ba Sr O O O Ti Ti O O O Nb Si Si Nb Si Si Nb Si Si Nb Si Si Nb Si Si Nb Si Si Nb Si Si Nb Si Si Nb Si Si Nb Si Si Nb Si Si Nb Si Si Nb Si Si Nb Si Si Nb Si Si Nb Si Si Nb Si Si Nb Si Si Nb Si Si Nb Si Si Nb Si Si Nb Si Si Nb Si Si Nb Si Si Nb Si Si Nb Si Si Nb Si Si Nb Si Si Nb Si Si Nb Si Si", "substrate_atoms": 150, "positions_from_the_learned_potential_A": [[-2.79, -2.78, 6.84], [-5.59, 0.01, 7.12], [-2.84, -5.56, 6.85], [-5.64, 2.87, 6.85], [-4.23, -1.36, 8.79], [-2.8, 0.01, 8.75], [-5.58, -2.79, 8.75], [-1.45, -1.36, 8.77], [-4.22, -4.14, 8.77], [-7.04, 1.43, 8.76], [-5.61, 0.02, 10.8], [-2.78, -2.78, 10.8], [-5.67, 2.84, 10.78], [-2.81, -5.53, 10.78], [-7.05, 1.45, 12.73], [-5.58, -2.8, 12.73], [-2.79, -0.0, 12.73], [-4.23, -4.13, 12.73], [-1.45, -1.34, 12.73], [-4.24, -1.35, 12.74], [-2.81, -2.77, 14.7], [-5.6, 0.01, 14.7], [-2.82, -5.54, 14.7], [-5.66, 2.85, 14.7], [-4.24, -1.35, 16.67], [-2.79, -0.0, 16.68], [-5.58, -2.8, 16.68], [-1.45, -1.34, 16.68], [-4.23, -4.13, 16.68], [-7.05, 1.45, 16.68], [-5.62, 0.02, 18.65], [-2.79, -2.79, 18.65], [-5.66, 2.84, 18.65], [-2.82, -5.54, 18.65], [-7.05, 1.42, 20.64], [-5.59, -2.8, 20.56], [-2.82, 0.02, 20.63], [-4.23, -4.13, 20.58], [-1.45, -1.35, 20.6], [-4.27, -1.36, 20.65], [-2.8, -2.74, 22.54], [-5.55, 0.11, 22.55], [-3.05, -5.58, 22.63], [-5.65, 2.84, 22.56], [-4.21, -1.36, 24.29], [-2.84, 0.04, 24.67], [-5.53, -2.58, 24.46], [-1.25, -1.17, 24.73], [-4.16, -4.11, 24.78], [-7.03, 1.45, 24.28], [-8.36, -8.37, 6.84], [-5.53, -11.17, 7.12], [-2.87, 0.03, 6.85], [-5.58, -8.32, 6.85], [-4.26, 4.23, 8.79], [-8.36, -5.58, 8.75], [-5.6, 2.8, 8.75], [-7.01, -6.95, 8.77], [-4.24, 1.45, 8.77], [-1.44, 1.43, 8.76], [-5.55, -11.16, 10.8], [-8.35, -8.38, 10.8], [-5.61, -8.34, 10.78], [-2.84, 0.06, 10.78], [-1.46, 1.45, 12.73], [-5.6, 2.79, 12.73], [-8.36, -5.59, 12.73], [-4.26, 1.46, 12.73], [-7.01, -6.93, 12.73], [-4.27, 4.25, 12.74], [-2.83, 2.82, 14.7], [-0.01, 0.01, 14.7], [-2.85, 0.05, 14.7], [-5.6, -8.33, 14.7], [-4.27, 4.25, 16.67], [-8.36, -5.59, 16.68], [-5.6, 2.79, 16.68], [-7.01, -6.93, 16.68], [-4.26, 1.46, 16.68], [-1.46, 1.45, 16.68], [-0.02, 0.02, 18.65], [-2.82, 2.8, 18.65], [-5.6, -8.34, 18.65], [-2.84, 0.06, 18.65], [-6.96, -9.72, 20.64], [-5.63, 2.81, 20.63], [-8.36, -5.59, 20.56], [-4.24, 1.46, 20.6], [-7.02, -6.93, 20.58], [-9.78, -6.9, 20.65], [-2.86, 2.81, 22.54], [-0.12, -0.04, 22.55], [-2.84, 0.04, 22.57], [-5.56, -8.1, 22.63], [-4.25, 4.22, 24.28], [-8.58, -5.63, 24.46], [-5.64, 2.84, 24.66], [-7.03, -6.99, 24.77], [-4.42, 1.26, 24.73], [-1.46, 1.44, 24.29], [-8.39, -2.78, 6.84], [-5.56, -5.58, 7.12], [-8.43, -5.56, 6.85], [-5.61, -2.72, 6.85], [-4.2, -6.95, 8.79], [-2.77, -5.58, 8.75], [-5.55, -8.38, 8.75], [-7.04, -1.36, 8.77], [-9.81, -4.14, 8.77], [-7.01, -4.16, 8.76], [-5.58, -5.57, 10.8], [-8.38, -2.78, 10.8], [-5.64, -2.75, 10.78], [-8.4, -5.53, 10.78], [-7.02, -4.14, 12.73], [-5.55, -8.39, 12.73], [-8.39, -0.0, 12.73], [-9.82, -4.13, 12.73], [-7.04, -1.34, 12.73], [-4.21, -6.94, 12.74], [-8.4, -2.77, 14.7], [-5.57, -5.58, 14.7], [-8.41, -5.54, 14.7], [-5.63, -2.74, 14.7], [-4.21, -6.94, 16.67], [-8.39, -0.0, 16.68], [-5.55, -8.39, 16.68], [-7.04, -1.34, 16.68], [-9.82, -4.13, 16.68], [-7.02, -4.14, 16.68], [-5.59, -5.57, 18.65], [-8.38, -2.79, 18.65], [-5.63, -2.75, 18.65], [-8.41, -5.54, 18.65], [-7.04, -4.12, 20.56], [-5.55, -8.38, 20.57], [-2.79, -5.59, 20.57], [-9.84, -4.14, 20.68], [-7.03, -1.32, 20.68], [-4.18, -6.96, 20.57], [-8.41, -2.76, 22.57], [-5.6, -5.56, 22.57], [-8.16, -5.52, 22.63], [-5.65, -3.0, 22.63], [-4.09, -7.03, 25.1], [-8.25, 0.13, 24.45], [-5.68, -8.52, 24.47], [-6.97, -1.31, 24.28], [-9.85, -4.2, 24.29], [-7.08, -4.06, 25.09], [-9.49, -6.66, 37.9], [-4.75, 1.91, 37.96], [-7.56, -8.52, 37.96], [-3.39, 2.29, 35.74], [-8.17, -6.23, 35.74], [-4.14, -0.38, 35.74], [-5.06, 0.61, 33.52], [-4.38, 3.2, 33.53], [-2.4, 1.37, 33.53], [-9.5, -6.66, 31.31], [-4.74, 1.96, 31.34], [-7.58, -8.56, 31.35], [-3.4, 2.29, 29.17], [-8.15, -6.22, 29.13], [-4.17, -0.35, 29.09], [-4.99, 0.68, 26.81], [-4.25, 3.32, 26.98], [-2.36, 1.43, 26.98], [-7.3, 1.17, 37.9], [-8.09, -1.45, 37.96], [-5.36, -0.69, 37.96], [-6.73, -1.07, 35.74], [-5.97, 1.59, 35.74], [-7.48, -3.73, 35.74], [-8.4, -2.75, 33.52], [-7.72, -0.16, 33.53], [-5.74, -1.98, 33.53], [-7.31, 1.17, 31.31], [-8.1, -1.4, 31.34], [-5.38, -0.74, 31.35], [-6.74, -1.07, 29.19], [-5.95, 1.59, 29.1], [-7.5, -3.71, 29.05], [-8.4, -2.74, 26.75], [-7.63, -0.08, 27.06], [-5.76, -1.99, 27.07], [-2.82, 0.05, 37.9], [-3.61, -2.57, 37.96], [-6.51, 3.78, 37.96], [-2.25, -2.19, 35.74], [-1.5, 0.48, 35.74], [-3.0, -4.85, 35.74], [-3.92, -3.86, 33.52], [-3.24, -1.27, 33.53], [-6.88, 2.49, 33.53], [-2.82, 0.05, 31.31], [-3.6, -2.52, 31.35], [-6.52, 3.73, 31.35], [-2.25, -2.19, 29.17], [-1.47, 0.45, 29.09], [-3.04, -4.85, 29.13], [-3.95, -3.89, 26.87], [-3.29, -1.32, 26.99], [-7.01, 2.38, 26.99], [-5.01, -7.78, 37.9], [-5.81, -10.4, 37.96], [-8.7, -4.04, 37.96], [-10.06, -4.42, 35.74], [-3.69, -7.35, 35.74], [-5.28, 4.1, 35.74], [-0.58, -0.51, 33.52], [-5.43, -9.1, 33.53], [-9.08, -5.34, 33.53], [-5.02, -7.77, 31.31], [-5.8, -10.34, 31.35], [-8.7, -4.09, 31.34], [-10.07, -4.41, 29.19], [-3.68, -7.36, 29.05], [-5.32, 4.11, 29.09], [-0.65, -0.57, 26.8], [-5.42, -9.09, 27.07], [-9.16, -5.4, 27.07], [-6.15, -3.31, 37.9], [-6.95, -5.92, 37.96], [-4.22, -5.16, 37.96], [-5.59, -5.54, 35.74], [-4.83, -2.88, 35.74], [-6.34, -8.21, 35.74], [-7.26, -7.22, 33.52], [-6.58, -4.63, 33.53], [-4.6, -6.46, 33.53], [-6.16, -3.31, 31.31], [-6.92, -5.87, 31.32], [-4.26, -5.21, 31.32], [-5.59, -5.54, 29.1], [-4.82, -2.89, 29.14], [-6.37, -8.18, 29.14], [-7.23, -7.19, 26.87], [-6.57, -4.57, 26.7], [-4.62, -6.52, 26.71]], "relaxed_positions_A": [[-2.79, -2.78, 6.84], [-5.59, 0.01, 7.12], [-2.84, -5.56, 6.85], [-5.64, 2.87, 6.85], [-4.23, -1.36, 8.79], [-2.8, 0.01, 8.75], [-5.58, -2.79, 8.75], [-1.45, -1.36, 8.77], [-4.22, -4.14, 8.77], [-7.04, 1.43, 8.76], [-5.61, 0.02, 10.8], [-2.78, -2.78, 10.8], [-5.67, 2.84, 10.78], [-2.81, -5.53, 10.78], [-7.05, 1.45, 12.73], [-5.58, -2.8, 12.73], [-2.79, -0.0, 12.73], [-4.23, -4.13, 12.73], [-1.45, -1.34, 12.73], [-4.24, -1.35, 12.74], [-2.81, -2.77, 14.7], [-5.6, 0.01, 14.7], [-2.82, -5.54, 14.7], [-5.66, 2.85, 14.7], [-4.24, -1.35, 16.67], [-2.79, -0.0, 16.68], [-5.58, -2.8, 16.68], [-1.45, -1.34, 16.68], [-4.23, -4.13, 16.68], [-7.05, 1.45, 16.68], [-5.62, 0.02, 18.65], [-2.79, -2.79, 18.65], [-5.66, 2.84, 18.65], [-2.82, -5.54, 18.65], [-7.06, 1.43, 20.64], [-5.57, -2.8, 20.59], [-2.81, 0.01, 20.66], [-4.22, -4.12, 20.56], [-1.46, -1.35, 20.61], [-4.27, -1.35, 20.66], [-2.8, -2.74, 22.57], [-5.54, 0.11, 22.59], [-3.05, -5.57, 22.6], [-5.65, 2.84, 22.56], [-4.21, -1.4, 24.34], [-2.83, 0.04, 24.71], [-5.53, -2.62, 24.46], [-1.21, -1.14, 24.69], [-4.2, -4.15, 24.73], [-7.07, 1.45, 24.33], [-8.36, -8.37, 6.84], [-5.53, -11.17, 7.12], [-2.87, 0.03, 6.85], [-5.58, -8.32, 6.85], [-4.26, 4.23, 8.79], [-8.36, -5.58, 8.75], [-5.6, 2.8, 8.75], [-7.01, -6.95, 8.77], [-4.24, 1.45, 8.77], [-1.44, 1.43, 8.76], [-5.55, -11.16, 10.8], [-8.35, -8.38, 10.8], [-5.61, -8.34, 10.78], [-2.84, 0.06, 10.78], [-1.46, 1.45, 12.73], [-5.6, 2.79, 12.73], [-8.36, -5.59, 12.73], [-4.26, 1.46, 12.73], [-7.01, -6.93, 12.73], [-4.27, 4.25, 12.74], [-2.83, 2.82, 14.7], [-0.01, 0.01, 14.7], [-2.85, 0.05, 14.7], [-5.6, -8.33, 14.7], [-4.27, 4.25, 16.67], [-8.36, -5.59, 16.68], [-5.6, 2.79, 16.68], [-7.01, -6.93, 16.68], [-4.26, 1.46, 16.68], [-1.46, 1.45, 16.68], [-0.02, 0.02, 18.65], [-2.82, 2.8, 18.65], [-5.6, -8.34, 18.65], [-2.84, 0.06, 18.65], [-6.96, -9.72, 20.64], [-5.62, 2.8, 20.66], [-8.36, -5.6, 20.59], [-4.24, 1.47, 20.61], [-7.02, -6.94, 20.56], [-9.79, -6.9, 20.66], [-2.86, 2.82, 22.57], [-0.11, -0.05, 22.59], [-2.84, 0.05, 22.57], [-5.57, -8.1, 22.6], [-4.21, 4.22, 24.33], [-8.54, -5.63, 24.46], [-5.64, 2.84, 24.72], [-7.0, -6.95, 24.73], [-4.45, 1.22, 24.69], [-1.45, 1.48, 24.34], [-8.39, -2.78, 6.84], [-5.56, -5.58, 7.12], [-8.43, -5.56, 6.85], [-5.61, -2.72, 6.85], [-4.2, -6.95, 8.79], [-2.77, -5.58, 8.75], [-5.55, -8.38, 8.75], [-7.04, -1.36, 8.77], [-9.81, -4.14, 8.77], [-7.01, -4.16, 8.76], [-5.58, -5.57, 10.8], [-8.38, -2.78, 10.8], [-5.64, -2.75, 10.78], [-8.4, -5.53, 10.78], [-7.02, -4.14, 12.73], [-5.55, -8.39, 12.73], [-8.39, -0.0, 12.73], [-9.82, -4.13, 12.73], [-7.04, -1.34, 12.73], [-4.21, -6.94, 12.74], [-8.4, -2.77, 14.7], [-5.57, -5.58, 14.7], [-8.41, -5.54, 14.7], [-5.63, -2.74, 14.7], [-4.21, -6.94, 16.67], [-8.39, -0.0, 16.68], [-5.55, -8.39, 16.68], [-7.04, -1.34, 16.68], [-9.82, -4.13, 16.68], [-7.02, -4.14, 16.68], [-5.59, -5.57, 18.65], [-8.38, -2.79, 18.65], [-5.63, -2.75, 18.65], [-8.41, -5.54, 18.65], [-7.04, -4.12, 20.55], [-5.55, -8.38, 20.59], [-2.77, -5.59, 20.59], [-9.83, -4.13, 20.67], [-7.04, -1.33, 20.67], [-4.19, -6.95, 20.56], [-8.4, -2.76, 22.56], [-5.59, -5.56, 22.52], [-8.16, -5.52, 22.61], [-5.64, -3.0, 22.61], [-4.09, -7.04, 25.12], [-8.28, 0.11, 24.45], [-5.66, -8.48, 24.45], [-6.97, -1.32, 24.26], [-9.85, -4.19, 24.26], [-7.11, -4.05, 25.12], [-9.5, -6.67, 37.97], [-4.76, 1.9, 38.03], [-7.57, -8.52, 38.03], [-3.4, 2.28, 35.81], [-8.18, -6.24, 35.81], [-4.15, -0.38, 35.81], [-5.07, 0.6, 33.59], [-4.39, 3.19, 33.6], [-2.41, 1.37, 33.61], [-9.51, -6.66, 31.37], [-4.75, 1.95, 31.39], [-7.59, -8.57, 31.4], [-3.4, 2.28, 29.22], [-8.14, -6.24, 29.16], [-4.17, -0.35, 29.12], [-4.96, 0.71, 26.76], [-4.27, 3.31, 26.99], [-2.37, 1.4, 26.99], [-7.3, 1.16, 37.97], [-8.1, -1.46, 38.03], [-5.37, -0.7, 38.03], [-6.74, -1.08, 35.81], [-5.98, 1.59, 35.81], [-7.49, -3.74, 35.81], [-8.41, -2.75, 33.59], [-7.73, -0.16, 33.6], [-5.75, -1.99, 33.61], [-7.31, 1.16, 31.37], [-8.09, -1.41, 31.4], [-5.38, -0.74, 31.4], [-6.74, -1.08, 29.24], [-5.96, 1.57, 29.12], [-7.5, -3.72, 29.08], [-8.4, -2.75, 26.7], [-7.67, -0.12, 27.09], [-5.78, -2.02, 27.09], [-2.82, 0.04, 37.97], [-3.62, -2.57, 38.03], [-6.51, 3.78, 38.03], [-2.26, -2.19, 35.81], [-1.5, 0.47, 35.81], [-3.01, -4.86, 35.81], [-3.93, -3.87, 33.59], [-3.25, -1.28, 33.6], [-6.89, 2.48, 33.61], [-2.83, 0.04, 31.37], [-3.6, -2.52, 31.4], [-6.53, 3.73, 31.39], [-2.26, -2.2, 29.22], [-1.49, 0.44, 29.12], [-3.05, -4.85, 29.16], [-3.98, -3.92, 26.89], [-3.29, -1.31, 26.99], [-7.01, 2.37, 26.99], [-5.02, -7.79, 37.97], [-5.82, -10.4, 38.03], [-8.71, -4.05, 38.03], [-10.07, -4.43, 35.81], [-3.7, -7.36, 35.81], [-5.29, 4.09, 35.81], [-0.59, -0.52, 33.59], [-5.44, -9.11, 33.6], [-9.09, -5.34, 33.61], [-5.03, -7.78, 31.37], [-5.81, -10.36, 31.4], [-8.72, -4.09, 31.4], [-10.07, -4.43, 29.24], [-3.69, -7.37, 29.09], [-5.32, 4.1, 29.12], [-0.7, -0.63, 26.76], [-5.42, -9.08, 27.09], [-9.14, -5.38, 27.08], [-6.16, -3.31, 37.97], [-6.96, -5.93, 38.03], [-4.23, -5.17, 38.03], [-5.59, -5.55, 35.81], [-4.84, -2.89, 35.81], [-6.35, -8.21, 35.81], [-7.26, -7.23, 33.59], [-6.58, -4.64, 33.6], [-4.61, -6.46, 33.61], [-6.17, -3.31, 31.37], [-6.93, -5.88, 31.39], [-4.26, -5.22, 31.39], [-5.6, -5.55, 29.2], [-4.82, -2.92, 29.16], [-6.37, -8.18, 29.16], [-7.22, -7.18, 26.89], [-6.57, -4.58, 26.71], [-4.62, -6.52, 26.71]], "largest_force_eV_per_A": 0.062}, "run_times": ["structure search with the learned potential PET-MAD and D3 (240 atoms): 673 s on 16 vCPUs (AMD EPYC).", "r²SCAN+rVV10 potentials and edges of a bulk crystal in our DFT code (10 atoms): 10 s on 16 vCPUs (AMD EPYC).", "HSE06 band edges of a bulk crystal in our DFT code (10 atoms): 11 s on 16 vCPUs (AMD EPYC).", "r²SCAN+rVV10 relaxation of a slab in our DFT code, 5 runs (90 to 240 atoms): 74 to 763 s each on 16 vCPUs (AMD EPYC, Intel Xeon).", "r²SCAN+rVV10 single point of a slab in our DFT code, 2 runs (240 atoms): 355 to 356 s each on 60 vCPUs (Intel Xeon).", "r²SCAN+rVV10 single point of a slab in our DFT code, 3 runs (90 to 150 atoms): 79 to 208 s each on 16 vCPUs (AMD EPYC)."]}